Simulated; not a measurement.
{"material": "P-62m TaN(10-10) on C2/c CaAl₄O₇(100)", "family": "metals on semiconductors and insulators", "design": {"substrate": "CaAl4O7", "film": "TaN", "fit": 1}, "method": "One abrupt interface between two stoichiometric slabs in vacuum, at 0 K, with the film strained to the substrate. Indices are on the axes of each space group's standard setting. Each crystal was relaxed beforehand in r²SCAN+rVV10 in VASP. The learned potential PET-MAD ranked its faces and endings, and with D3 chose the arrangement, and but for magnetic metals and some other magnets set the film's thinning and inner displacements and each slab's far face, which DFT holds as they are. r²SCAN+rVV10 in our DFT code (PAW, 480 eV, dipole correction) relaxed up to 6 Å on each side of the interface, and the same atoms of each slab alone, for up to three pairs of endings. The values are those of the pair with the highest work of separation less the cost of its two cuts, which is the potential's less what the bare slabs gain in DFT. Band edges are those of the unstrained bulk crystals in HSE06, plus any spin–orbit shift from r²SCAN in VASP, lined up by the atoms' potentials in each slab's middle, and followed to the interface along any field there.", "check_against_measurements": {"summary": "The barriers were compared with published measurements on 249 pairs, whatever face was measured and with a pair's two barriers related by its measured gap, and were 0.45 eV off for electrons and 0.53 for holes (root mean square), with the largest misses on wide gaps. Their differences between two substrates under one metal beat predicting none, though for electrons only narrowly without the gaps of over 5 eV, but those between two metals on one substrate didn't: they were 0.44 eV off against 0.38, though 70% of those measured at 0.2 eV or more had the right sign. The works were compared with those of 62 pairs, mostly from liquid drops on ceramics or glass and then raised by 28% (the median by which the solid metals' calculated surface energies exceed their liquids' measured surface tensions), and were 0.76 J/m² too high on average, most of all on nitrides, SiC and diamond, and their differences were worse than predicting none (1.04 against 0.54 J/m²). The dipole is unchecked. Where two metals' barriers were calculated to differ by 0.65 eV or more, the measured difference was typically a third of that, so a ranking of metals is the calculation's, and may not hold in real contacts. The 25 electron barriers that were calculated at 0.6 eV or less, with 1.5 eV or more for holes, were 0.5 eV too low on average. About a fifth of the library was added after this comparison: most of its magnets, ordered alloys and semimetals, every crystal of over 24 atoms, and those with Pr, Nd or a noble gas. Eleven electron barriers with those metals, seven of them Cr's, were then 0.77 eV off, or 0.43 without Cr on BN, which was 2.2 eV too low. Three more were stopped unfinished.", "properties": {"electron barrier": {"bar": "missed, with an error in a change of substrate of 0.63 eV, against a bar of 0.40 and 1.31 for predicting no change", "least_change_taken_as_resolved": "0.65 eV"}, "hole barrier": {"bar": "missed, with an error in a change of substrate of 0.80 eV, against a bar of 0.40 and 1.71 for predicting no change", "least_change_taken_as_resolved": "0.8 eV"}}, "failed": {"a barrier's change between two metals on one substrate": "an error of 0.44 eV, against a bar of 0.40 and 0.38 for predicting no change", "work of separation": "an error in a change of 1.04 J/m², against a bar of 0.45 and 0.54 for predicting no change"}}, "known_limit": "Against measurements of liquid metals on crystals with a gap, this method's works of separation did worse than predicting no change. They are those of ideal, clean faces, and can be many times the measured ones, above all on diamond, SiC and nitrides.", "warnings": ["Nothing tests how far the two crystals would react in time, or whether this interface could be grown. Other faces, endings or oxygen contents can give very different values."], "caution": "Some of these results are doubtful; see the notes after them.", "substrate": {"formula": "CaAl4O7", "space_group": "C2/c", "lattice_lengths_A": [12.825, 8.862, 5.441], "face": "(100)", "cells_in_the_ending": 1, "outer_planes_before_relaxing": "CaO, Al₂O₄ at 1.4 Å, Al₂ at 2.0 Å, O₂ at 2.4 Å (the cut goes through a plane of Ca₂O₂, and leaves it partly filled, with CaO)", "on_the_relaxed_bare_face": "each element's outermost atom lies at a depth of 0.0 Å for O, 0.4 Å for Ca and 1.1 Å for Al", "hse06_gap_eV": 5.88, "r2scan_rvv10_gap_without_spin_orbit_coupling_eV": 4.73, "spin_orbit_coupling_included": false, "bare_ionisation_energy_eV": 6.99, "bare_electron_affinity_eV": 1.11}, "film": {"formula": "TaN", "space_group": "P-62m", "lattice_lengths_A": [5.193, 5.193, 2.905], "face": "(10-10)", "cells_in_the_ending": 1, "outer_planes_before_relaxing": "TaN, TaN at 1.8 Å", "on_the_relaxed_bare_face": "each element's outermost atom lies at a depth of 0.0 Å for N and 0.4 Å for Ta", "note": "The lattice lengths are the unstrained crystal's, and the bare levels the strained film's.", "bare_work_function_eV": 4.68}, "fit": "3 cells of TaN(10-10) on 1 of CaAl₄O₇(100), with [1-210] along [001], in 48.2 Å² and 126 atoms; the film is strained by +4.8% and +1.7% in the plane and −2.5% along its normal", "values": {"electron_barrier_eV": 2.0, "hole_barrier_eV": 3.88, "work_of_separation_J_per_m2": 1.74, "shortest_distance_across_A": 1.98, "interface_dipole_eV": 1.58}, "standard_errors": {}, "definitions": {"electron_barrier_eV": "The substrate's conduction edge less the Fermi level.", "hole_barrier_eV": "The Fermi level less the substrate's valence edge.", "work_of_separation_J_per_m2": "The energy to part the interface into two relaxed slabs, with the film still strained.", "shortest_distance_across_A": "The shortest distance between an atom of the substrate and one of the film.", "interface_dipole_eV": "How far joining raises the film's levels against the substrate's, from where a common vacuum level puts them."}, "search": ["the learned potential PET-MAD, with D3's dispersion, relaxed 96 placings of 3 pairs of endings, and has a work of separation of 1.96 J/m² for this one", "CaAl₄O₇ ends, before relaxing and in one cell of its face, in CaO, Al₂O₄ at 1.4 Å, Al₂ at 2.0 Å, O₂ at 2.4 Å (the cut goes through a plane of Ca₂O₂, and leaves it partly filled, with CaO)", "TaN ends, before relaxing and in one cell of its face, in TaN, TaN at 1.8 Å"], "other_endings": ["in the same DFT with TaN ending in TaN, TaN at 1.6 Å, TaN at 2.9 Å, which ranks 0.12 J/m² behind: electron barrier 1.74 eV, hole barrier 4.14 eV, dipole +0.99 eV and work of separation 1.82 J/m², with a bare work function of 3.83 eV for TaN and Ta–O nearest across (its joined cell's furthest atom, of O, moved 1.03 Å)", "in the same DFT with TaN ending in TaN, TaN at 1.4 Å, TaN at 3.0 Å, which ranks 0.28 J/m² behind: electron barrier 1.39 eV, hole barrier 4.49 eV, dipole +2.03 eV and work of separation 1.45 J/m², with a bare work function of 4.52 eV for TaN and Ta–O nearest across (its joined cell's furthest atom, of Ca, moved 0.96 Å)"], "bonding": "shortest distance across 1.98 Å (N–Al, the film's atom first); contacts within 1.17 times their covalent radii and 0.7 Å of both atoms' shortest: N–Al 2.1 per nm² at 1.98 Å, Ta–O 8.3 per nm² at 2.15–2.66 Å, N–Ca 4.1 per nm² at 2.45–2.67 Å", "structure": {"cell_A": [[5.441, 0.0, 0.0], [0.0, 8.862, 0.0], [0.0, 0.0, 44.8]], "symbols": "Ca O O O O O Al Al Al Al O O O O Al Al Al Al O O O O Ca Ca O O O O O O Al Al Al Al O O O O Al Al Al Al O O O O Ca Ca O O O O O O Al Al Al Al O O O O Al Al Al Al O O O O Ca O N Ta Ta N Ta N N Ta Ta N Ta N N Ta Ta N Ta N N Ta Ta N Ta N N Ta Ta N Ta N N Ta Ta N Ta N N Ta Ta N Ta N N Ta Ta N Ta N N Ta Ta N Ta N", "substrate_atoms": 72, "positions_from_the_learned_potential_A": [[4.06, 6.54, 7.38], [3.19, 8.64, 6.97], [0.12, 5.06, 8.02], [3.0, 4.48, 7.79], [2.23, 6.87, 8.66], [4.98, 2.26, 7.85], [1.89, 8.49, 8.23], [4.22, 0.77, 8.04], [1.7, 5.21, 8.64], [4.45, 3.76, 8.44], [0.09, 8.49, 8.69], [2.78, 0.88, 9.12], [1.53, 4.71, 10.33], [4.25, 3.86, 10.28], [0.11, 8.08, 10.58], [2.83, 0.8, 10.86], [5.41, 4.89, 11.19], [2.74, 3.84, 11.26], [4.89, 6.55, 11.08], [2.26, 2.24, 11.58], [1.69, 8.39, 11.26], [4.46, 0.39, 11.29], [0.4, 1.71, 12.71], [3.12, 7.16, 12.71], [0.4, 4.14, 12.71], [3.12, 4.72, 12.71], [1.82, 0.47, 14.12], [4.54, 8.4, 14.12], [4.12, 2.26, 14.17], [1.4, 6.6, 14.17], [3.6, 3.91, 14.19], [0.88, 4.95, 14.19], [3.44, 0.77, 14.72], [0.72, 8.1, 14.72], [2.04, 3.93, 15.08], [4.76, 4.94, 15.08], [3.33, 0.5, 16.49], [0.61, 8.36, 16.49], [1.93, 3.66, 16.85], [4.65, 5.2, 16.85], [1.76, 0.52, 17.38], [4.48, 8.34, 17.38], [1.25, 2.17, 17.4], [3.97, 6.69, 17.4], [3.54, 3.96, 17.44], [0.82, 4.9, 17.44], [2.24, 6.14, 18.86], [4.96, 2.73, 18.86], [2.24, 8.57, 18.86], [4.96, 0.29, 18.86], [3.71, 4.93, 20.27], [0.97, 4.01, 20.34], [0.51, 6.76, 20.42], [3.23, 2.17, 20.23], [5.35, 8.38, 20.4], [2.64, 0.56, 20.3], [5.3, 5.24, 20.9], [2.62, 3.67, 20.81], [3.72, 8.39, 21.25], [1.11, 0.57, 21.24], [5.27, 5.0, 22.75], [2.66, 3.83, 22.57], [3.57, 8.15, 23.02], [0.9, 0.8, 23.01], [3.63, 4.87, 23.65], [1.06, 3.82, 23.37], [3.08, 6.55, 23.61], [0.32, 2.34, 23.36], [5.25, 8.38, 23.31], [2.42, 0.35, 23.86], [0.44, 6.64, 24.37], [1.88, 4.62, 24.77], [4.35, 4.79, 37.83], [3.01, 6.26, 37.51], [0.05, 4.79, 36.23], [2.11, 4.79, 36.23], [2.69, 6.27, 34.72], [4.33, 4.79, 34.52], [1.6, 4.79, 33.51], [5.4, 6.27, 33.3], [2.72, 4.78, 31.82], [4.79, 4.8, 31.82], [5.4, 6.27, 30.33], [1.6, 4.78, 30.14], [4.35, 4.79, 29.07], [2.68, 6.27, 28.93], [5.41, 4.79, 27.3], [2.07, 4.81, 27.44], [2.87, 6.25, 26.09], [4.34, 4.78, 25.49], [4.35, 7.74, 37.83], [3.01, 0.36, 37.51], [0.05, 7.74, 36.23], [2.11, 7.74, 36.23], [2.69, 0.36, 34.72], [4.33, 7.74, 34.52], [1.6, 7.74, 33.51], [5.4, 0.36, 33.3], [2.72, 7.73, 31.82], [4.79, 7.75, 31.82], [5.39, 0.36, 30.34], [1.59, 7.74, 30.14], [4.33, 7.74, 29.12], [2.67, 0.35, 28.93], [0.04, 7.74, 27.41], [2.13, 7.75, 27.46], [2.86, 0.33, 26.02], [4.27, 7.73, 25.85], [4.35, 1.83, 37.83], [3.01, 3.31, 37.51], [0.05, 1.83, 36.23], [2.11, 1.83, 36.23], [2.69, 3.31, 34.72], [4.33, 1.83, 34.52], [1.6, 1.83, 33.51], [5.4, 3.32, 33.3], [2.72, 1.83, 31.82], [4.79, 1.84, 31.82], [5.4, 3.32, 30.33], [1.59, 1.84, 30.13], [4.33, 1.83, 29.1], [2.67, 3.31, 28.91], [5.43, 1.83, 27.36], [2.07, 1.8, 27.41], [2.91, 3.3, 26.13], [4.23, 1.84, 25.81]], "relaxed_positions_A": [[4.06, 6.54, 7.38], [3.19, 8.64, 6.97], [0.12, 5.06, 8.02], [3.0, 4.48, 7.79], [2.23, 6.87, 8.66], [4.98, 2.26, 7.85], [1.89, 8.49, 8.23], [4.22, 0.77, 8.04], [1.7, 5.21, 8.64], [4.45, 3.76, 8.44], [0.09, 8.49, 8.69], [2.78, 0.88, 9.12], [1.53, 4.71, 10.33], [4.25, 3.86, 10.28], [0.11, 8.08, 10.58], [2.83, 0.8, 10.86], [5.41, 4.89, 11.19], [2.74, 3.84, 11.26], [4.89, 6.55, 11.08], [2.26, 2.24, 11.58], [1.69, 8.39, 11.26], [4.46, 0.39, 11.29], [0.4, 1.71, 12.71], [3.12, 7.16, 12.71], [0.4, 4.14, 12.71], [3.12, 4.72, 12.71], [1.82, 0.47, 14.12], [4.54, 8.4, 14.12], [4.12, 2.26, 14.17], [1.4, 6.6, 14.17], [3.6, 3.91, 14.19], [0.88, 4.95, 14.19], [3.44, 0.77, 14.72], [0.72, 8.1, 14.72], [2.04, 3.93, 15.08], [4.76, 4.94, 15.08], [3.33, 0.5, 16.49], [0.61, 8.36, 16.49], [1.93, 3.66, 16.85], [4.65, 5.2, 16.85], [1.76, 0.52, 17.38], [4.48, 8.34, 17.38], [1.25, 2.17, 17.4], [3.97, 6.69, 17.4], [3.54, 3.96, 17.44], [0.82, 4.9, 17.44], [2.24, 6.14, 18.86], [4.96, 2.73, 18.86], [2.24, 8.57, 18.86], [4.96, 0.29, 18.86], [3.71, 4.93, 20.27], [0.97, 4.03, 20.31], [0.49, 6.76, 20.4], [3.2, 2.19, 20.19], [5.34, 8.38, 20.4], [2.62, 0.58, 20.3], [5.29, 5.24, 20.92], [2.6, 3.68, 20.81], [3.71, 8.42, 21.23], [1.1, 0.58, 21.23], [5.27, 4.98, 22.75], [2.64, 3.81, 22.57], [3.56, 8.12, 22.99], [0.88, 0.79, 23.02], [3.61, 4.86, 23.65], [1.06, 3.82, 23.42], [3.08, 6.53, 23.48], [0.33, 2.33, 23.4], [5.23, 8.37, 23.29], [2.4, 0.31, 23.86], [0.44, 6.64, 24.37], [1.92, 4.64, 24.78], [4.38, 4.76, 37.84], [3.05, 6.23, 37.52], [0.08, 4.75, 36.24], [2.15, 4.76, 36.25], [2.72, 6.23, 34.73], [4.37, 4.76, 34.53], [1.64, 4.76, 33.52], [5.44, 6.24, 33.31], [2.75, 4.75, 31.83], [4.83, 4.77, 31.83], [5.44, 6.24, 30.34], [1.64, 4.75, 30.13], [4.39, 4.76, 29.1], [2.71, 6.23, 28.95], [5.43, 4.75, 27.31], [2.09, 4.76, 27.47], [2.88, 6.24, 26.11], [4.34, 4.77, 25.49], [4.38, 7.71, 37.84], [3.05, 0.33, 37.52], [0.08, 7.71, 36.24], [2.15, 7.71, 36.25], [2.72, 0.33, 34.73], [4.37, 7.71, 34.53], [1.64, 7.71, 33.52], [5.44, 0.33, 33.31], [2.75, 7.7, 31.83], [4.83, 7.72, 31.83], [5.43, 0.33, 30.35], [1.63, 7.71, 30.14], [4.38, 7.72, 29.14], [2.71, 0.33, 28.93], [0.06, 7.74, 27.41], [2.15, 7.71, 27.5], [2.8, 0.27, 25.97], [4.24, 7.71, 25.85], [4.38, 1.8, 37.84], [3.05, 3.28, 37.52], [0.08, 1.8, 36.24], [2.15, 1.8, 36.25], [2.72, 3.28, 34.73], [4.37, 1.8, 34.53], [1.64, 1.8, 33.52], [5.44, 3.28, 33.31], [2.75, 1.79, 31.83], [4.83, 1.81, 31.83], [5.44, 3.28, 30.33], [1.63, 1.8, 30.13], [4.39, 1.8, 29.11], [2.71, 3.28, 28.93], [5.46, 1.75, 27.35], [2.11, 1.78, 27.43], [2.94, 3.25, 26.13], [4.2, 1.8, 25.8]], "largest_force_eV_per_A": 0.064}, "notes_on_the_results": {"warnings": ["CaAl₄O₇'s bare levels, and so the dipole, are those of its partly filled plane, and may be far from a real surface's. So may the line-up, where the crystals hardly bond.", "The joined cell has rearranged, moving an atom of Ca in CaAl₄O₇ by 1.2 Å, and another search could end elsewhere."]}, "run_times": ["structure search with the learned potential PET-MAD and D3 (126 atoms): 658 s on 16 vCPUs (AMD EPYC).", "r²SCAN+rVV10 potentials and edges of a bulk crystal in our DFT code (24 atoms): 5 s on 16 vCPUs (AMD EPYC).", "HSE06 band edges of a bulk crystal in our DFT code (24 atoms): 12 s on 16 vCPUs (AMD EPYC).", "r²SCAN+rVV10 relaxation of a slab in our DFT code, 8 runs (54 to 126 atoms): 51 to 805 s each on 16 vCPUs (AMD EPYC).", "r²SCAN+rVV10 single point of a slab in our DFT code, 7 runs (54 to 126 atoms): 39 to 291 s each on 16 vCPUs (AMD EPYC, Intel Xeon)."]}